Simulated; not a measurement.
{"material": "amorphous Si₉₀Ta₁₀ oxynitride with 40% N", "family": "silicate, aluminate and oxynitride glasses", "design": {"Al": 0, "Mg": 0, "Sr": 0, "La": 0, "Y": 0, "Sc": 0, "Ta": 10, "Ti": 0, "nitrogen": 40}, "nominal_atomic_percent": {"Si": 33.23, "Ta": 3.69, "O": 37.85, "N": 25.23}, "method": "One small cell of this glass, which a learned potential quenched from the melt. r²SCAN in the DFT code relaxed the atoms without spin, in a cell whose volume the potential had set, and HSE06 was run on the result. A gap lies between a cell's highest filled and lowest empty levels at Γ, so tail and defect states count. The formation energy is from the elements' crystals and O₂ and N₂ molecules, with no correction. The quench is many orders of magnitude faster than any real melt's, and the glass has no hydrogen or pores, so a deposited film may be denser or lighter. This composition may crystallise, unmix or lose nitrogen when it is really melted.", "check_against_measurements": "None of these values has been checked against measurements.", "atoms_in_the_cell": {"N": 21, "O": 32, "Si": 28, "Ta": 3}, "shows_crystalline_order": false, "formation_energy_ev_per_atom": -2.067, "r2scan_gap_ev": 2.38, "hse06_gap_ev": 3.335, "relaxation": {"converged": true, "steps": 10, "energy_change_ev": -0.385, "largest_force_left_ev_per_angstrom": 0.026}, "structure_from_the_learned_potential": {"cubic_cell_side_angstrom": 10.324, "positions_angstrom": {"N": [[0.719, 4.388, 2.231], [9.995, 2.465, 7.763], [8.034, 8.565, 8.547], [2.367, 6.221, 4.461], [8.364, 0.026, 0.796], [1.206, 7.412, 9.533], [7.452, 0.868, 8.436], [7.84, 8.317, 2.853], [8.168, 3.531, 9.043], [0.43, 0.922, 2.78], [3.695, 8.598, 5.615], [3.644, 7.955, 0.572], [3.922, 4.677, 6.468], [1.172, 9.354, 1.261], [10.164, 10.127, 9.272], [8.818, 3.145, 3.827], [8.348, 0.235, 3.775], [5.236, 10.061, 6.801], [0.161, 2.518, 0.267], [2.902, 3.409, 0.342], [5.877, 6.932, 6.258]], "O": [[4.287, 0.744, 4.237], [5.908, 4.447, 7.773], [6.324, 2.264, 4.112], [8.726, 7.16, 0.487], [4.292, 5.332, 1.696], [7.013, 5.984, 9.445], [6.6, 4.595, 5.228], [1.619, 6.844, 1.987], [9.132, 6.526, 7.929], [2.291, 2.899, 7.942], [5.464, 3.905, 10.143], [2.43, 9.072, 3.559], [0.614, 4.7, 9.542], [6.207, 7.041, 1.325], [6.049, 0.315, 2.296], [1.469, 5.84, 7.125], [4.426, 7.869, 8.275], [4.381, 7.472, 3.147], [2.593, 0.861, 6.162], [5.103, 10.046, 9.514], [4.925, 2.061, 8.261], [4.722, 2.627, 2.181], [1.556, 3.789, 5.493], [7.687, 2.516, 6.295], [10.257, 1.336, 5.36], [0.302, 8.602, 7.248], [8.548, 8.358, 5.705], [10.109, 5.773, 3.968], [0.034, 8.724, 3.871], [2.51, 9.556, 8.916], [8.185, 5.429, 2.331], [3.12, 5.422, 9.049]], "Si": [[1.317, 3.691, 0.764], [8.251, 2.258, 7.767], [8.227, 7.015, 9.257], [4.329, 3.807, 1.121], [2.39, 5.191, 5.888], [9.078, 8.038, 7.198], [1.9, 7.872, 0.761], [5.298, 1.47, 3.19], [8.398, 10.036, 9.341], [7.552, 9.998, 2.31], [9.542, 1.479, 3.901], [8.777, 8.908, 4.185], [4.627, 6.949, 1.64], [4.958, 8.21, 6.748], [3.216, 7.781, 4.226], [1.603, 5.925, 8.75], [6.744, 4.436, 9.187], [1.243, 5.813, 3.187], [9.896, 3.359, 9.209], [0.983, 8.965, 8.695], [7.355, 3.206, 4.868], [3.953, 8.876, 9.44], [5.685, 0.605, 8.222], [3.922, 0.0, 5.664], [7.754, 6.947, 1.817], [9.426, 4.578, 3.048], [5.556, 5.328, 6.313], [1.058, 9.62, 2.965]], "Ta": [[3.907, 3.725, 8.386], [10.293, 0.584, 0.779], [1.234, 2.2, 6.463]]}}, "structure_relaxed_by_dft": {"cubic_cell_side_angstrom": 10.324, "positions_angstrom": {"N": [[0.656, 4.35, 2.414], [10.041, 2.386, 7.822], [8.032, 8.541, 8.566], [2.362, 6.231, 4.443], [8.323, 0.024, 0.793], [1.225, 7.388, 9.521], [7.455, 0.842, 8.406], [7.884, 8.334, 2.852], [8.172, 3.498, 9.028], [0.446, 0.941, 2.746], [3.681, 8.596, 5.582], [3.622, 7.96, 0.553], [3.975, 4.72, 6.423], [1.086, 9.299, 1.259], [10.161, 10.102, 9.307], [8.772, 3.162, 3.828], [8.379, 0.251, 3.775], [5.237, 10.034, 6.76], [0.102, 2.558, 0.333], [2.847, 3.279, 0.707], [5.896, 6.973, 6.255]], "O": [[4.223, 0.768, 4.197], [5.971, 4.484, 7.727], [6.309, 2.158, 4.281], [8.726, 7.178, 0.476], [4.384, 5.351, 1.63], [7.025, 5.93, 9.503], [6.61, 4.604, 5.162], [1.584, 6.782, 1.965], [9.035, 6.503, 7.869], [2.372, 2.931, 7.928], [5.391, 3.868, 10.058], [2.465, 9.064, 3.468], [0.467, 4.784, 9.285], [6.217, 7.145, 1.289], [6.054, 0.304, 2.345], [1.582, 5.936, 7.104], [4.362, 7.876, 8.229], [4.4, 7.433, 3.139], [2.6, 0.856, 6.181], [5.082, 10.058, 9.461], [4.96, 2.061, 8.101], [4.94, 2.698, 2.211], [1.579, 3.809, 5.531], [7.746, 2.576, 6.332], [10.31, 1.451, 5.306], [0.272, 8.593, 7.258], [8.532, 8.368, 5.698], [10.035, 5.873, 3.979], [0.069, 8.771, 3.914], [2.476, 9.578, 8.905], [8.148, 5.45, 2.329], [3.074, 5.269, 9.092]], "Si": [[1.319, 3.399, 1.182], [8.295, 2.232, 7.79], [8.217, 6.985, 9.255], [4.356, 3.8, 1.154], [2.407, 5.229, 5.872], [9.052, 8.028, 7.188], [1.871, 7.847, 0.764], [5.325, 1.475, 3.23], [8.366, 10.019, 9.342], [7.552, 10.002, 2.341], [9.551, 1.517, 3.874], [8.807, 8.922, 4.193], [4.639, 6.975, 1.609], [4.943, 8.231, 6.721], [3.217, 7.794, 4.183], [1.59, 5.876, 8.737], [6.748, 4.4, 9.175], [1.195, 5.839, 3.231], [9.93, 3.4, 9.223], [0.973, 8.928, 8.702], [7.344, 3.189, 4.895], [3.925, 8.882, 9.405], [5.683, 0.6, 8.161], [3.917, 10.322, 5.634], [7.755, 6.978, 1.806], [9.358, 4.626, 3.111], [5.635, 5.376, 6.264], [1.063, 9.627, 2.939]], "Ta": [[3.988, 3.778, 8.225], [10.234, 0.573, 0.766], [1.265, 2.201, 6.494]]}}, "run_times": ["a learned potential's quench at 7 K/ps in LAMMPS, 4 melts to a run, 4 runs (398 to 401 atoms): 3,224 to 5,412 s each on 4 vCPUs (AMD EPYC, Intel Xeon).", "a learned potential's quench of 6 small cells in LAMMPS (81 atoms): 264 s on 4 vCPUs (AMD EPYC).", "r²SCAN relaxation, 6 runs (76 to 84 atoms): 23 to 86 s each on 16 vCPUs (AMD EPYC, Intel Xeon).", "r²SCAN single point, 6 runs (76 to 84 atoms): 5 to 22 s each on 16 vCPUs (AMD EPYC, Intel Xeon).", "HSE06 single point, 6 runs (76 to 84 atoms): 10 to 24 s each on 16 vCPUs (AMD EPYC, Intel Xeon)."]}